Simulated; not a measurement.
{"material": "P6₃/mmc BN(0001) on P4/nmm AgLaOS(001)", "family": "junctions of semiconductors and insulators", "design": {"substrate": "AgLaOS", "film": "BN", "fit": 1}, "method": "One abrupt interface between two stoichiometric slabs in vacuum, at 0 K, with the film strained to the substrate. Indices are on the axes of each space group's standard setting. Each crystal was relaxed beforehand in r²SCAN+rVV10 in VASP. The learned potential PET-MAD ranked its faces and endings, and with D3 chose the arrangement, and but for magnetic metals and some other magnets set the film's thinning and inner displacements and each slab's far face, which DFT holds as they are. r²SCAN+rVV10 in our DFT code (PAW, 480 eV, dipole correction) relaxed up to 6 Å on each side of the interface, and the same atoms of each slab alone, for up to three pairs of endings. The values are those of the pair with the highest work of separation less the cost of its two cuts, which is the potential's less what the bare slabs gain in DFT. That pair's bare substrate is then looked up in a table, made once beforehand, of the slabs that this library's calculations relaxed for the same cut of that face. The lowest in the same cell and on the same k-mesh is taken, unless one on another mesh, or in a smaller cell that tiles this one, is clearly lower. Any with more paired anions is passed over. The table's slab is run as it stands, in this cell and on this k-mesh, and here it's 0.28 J/m² lower than the search's own. So the work of separation, the substrate's bare levels and the dipole are that slab's. The bare film is the search's own, and may not be its lowest. The film is then joined to that slab again, as it is wherever under 0.5 J/m² of work is left. On that build the new cell ends 0.06 J/m² above the first, so the first is reported, with none of its values from that build. The field that carries the joined cell's band edges to the interface is still fitted with the search's own slab. Band edges are those of the unstrained bulk crystals in HSE06, plus any spin–orbit shift, lined up by the atoms' potentials in each slab's middle, and followed to the interface along any field there. The spin–orbit shifts of AgLaOS are from r²SCAN in VASP.", "check_against_measurements": {"summary": "The valence offsets were compared with published measurements on 103 pairs, whatever face was measured, and the conduction offsets on 40, many of them derived from measured gaps. They were 0.91 and 0.93 eV off (root mean square). Half of the valence offsets were within 0.38 eV, but 19 missed by over 1 eV, and the worst by 3.9 eV. Sorted afterwards, those with a face that is said to be made neutral by a partly filled plane, or with a warning of a field, did no better than predicting no change, and those with a gap of over 6 eV were about 1.2 eV off. The work and the dipole are unchecked. About a fifth of the library was added after this comparison: most of its magnets, ordered alloys and semimetals, every crystal of over 24 atoms, and those with Pr, Nd or a noble gas.", "properties": {"valence offset": {"bar": "missed, with a mean error in a change of 0.92 eV, against a bar of 0.35 and 1.76 for predicting no change", "least_change_taken_as_resolved": "0.95 eV"}, "conduction offset": {"bar": "missed, with a mean error in a change of 0.70 eV, against a bar of 0.35 and 1.42 for predicting no change", "least_change_taken_as_resolved": "0.95 eV"}}}, "warnings": ["Nothing tests how far the two crystals would react in time, or whether this interface could be grown. Other faces, endings or oxygen contents can give very different values."], "caution": "Some of these results are doubtful; see the notes after them.", "substrate": {"formula": "AgLaOS", "space_group": "P4/nmm", "lattice_lengths_A": [4.052, 4.052, 9.009], "face": "(001)", "cells_in_the_ending": 1, "outer_planes_before_relaxing": "Ag, S at 1.7 Å (the cut goes through a plane of Ag₂, and leaves it partly filled, with Ag)", "on_the_relaxed_bare_face": "each element's outermost atom lies at a depth of 0.0 Å for S, 1.3 Å for Ag, 4.2 Å for La and 5.5 Å for O", "hse06_gap_eV": 2.39, "r2scan_rvv10_gap_without_spin_orbit_coupling_eV": 1.77, "spin_orbit_coupling_included": true, "bare_ionisation_energy_eV": 5.9, "bare_electron_affinity_eV": 3.5}, "film": {"formula": "BN", "space_group": "P6_3/mmc", "lattice_lengths_A": [2.502, 2.502, 6.471], "face": "(0001)", "cells_in_the_ending": 1, "outer_planes_before_relaxing": "BN, BN at 3.2 Å", "on_the_relaxed_bare_face": "each element's outermost atom lies at a depth of 0.0 Å for B and 0.0 Å for N", "note": "The lattice lengths are the unstrained crystal's, and the bare levels the strained film's.", "hse06_gap_eV": 5.5, "r2scan_rvv10_gap_without_spin_orbit_coupling_eV": 4.72, "spin_orbit_coupling_included": false, "bare_ionisation_energy_eV": 6.67, "bare_electron_affinity_eV": 1.17}, "fit": "15 cells of BN(0001) on 5 of AgLaOS(001), with [7-5-20] along [120], in 82.1 Å² and 260 atoms; the film is strained by +2.4% and −1.5% in the plane and +0.6% along its normal", "values": {"valence_offset_eV": -2.67, "conduction_offset_eV": 0.43, "work_of_separation_J_per_m2": 0.23, "shortest_distance_across_A": 2.57, "interface_dipole_eV": -1.9, "alignment": "straddling (type I), with the lower conduction edge in AgLaOS and the higher valence edge in AgLaOS"}, "standard_errors": {}, "definitions": {"valence_offset_eV": "The film's valence edge less the substrate's.", "conduction_offset_eV": "The film's conduction edge less the substrate's.", "work_of_separation_J_per_m2": "The energy to part the interface into two relaxed slabs, with the film still strained.", "shortest_distance_across_A": "The shortest distance between an atom of the substrate and one of the film.", "interface_dipole_eV": "How far joining raises the film's levels against the substrate's, from where a common vacuum level puts them."}, "search": ["the learned potential PET-MAD, with D3's dispersion, relaxed 32 placings, and has a work of separation of 0.44 J/m² for this one, against its own bare slabs", "AgLaOS ends, before relaxing and in one cell of its face, in Ag, S at 1.7 Å (the cut goes through a plane of Ag₂, and leaves it partly filled, with Ag)", "BN ends, before relaxing and in one cell of its face, in BN, BN at 3.2 Å"], "other_endings": [], "bonding": "shortest distance across 2.57 Å (N–Ag, the film's atom first); contacts within 1.17 times their covalent radii and 0.7 Å of both atoms' shortest: none", "structure": {"cell_A": [[4.052, 8.104, 0.0], [-8.104, 4.052, 0.0], [0.0, 0.0, 50.4]], "symbols": "Ag S La O O La S Ag Ag S La O O La S Ag Ag S La O O La S Ag Ag S La O O La S Ag Ag S La O O La S Ag Ag S La O O La S Ag Ag S La O O La S Ag Ag S La O O La S Ag Ag S La O O La S Ag Ag S La O O La S Ag B N B N B N B N B N B N B N B N B N B N B N B N B N B N B N B N B N B N B N B N B N B N B N B N B N B N B N B N B N B N B N B N B N B N B N B N B N B N B N B N B N B N B N B N B N B N B N B N B N B N B N B N B N B N B N B N B N B N B N B N B N B N B N B N B N B N B N B N B N B N B N B N B N B N B N B N B N B N B N B N B N B N B N B N B N B N B N B N B N B N", "substrate_atoms": 80, "positions_from_the_learned_potential_A": [[-4.05, 4.05, 6.98], [-4.06, 6.07, 8.18], [-2.03, 4.05, 9.83], [-4.05, 4.05, 11.02], [-2.03, 6.08, 11.04], [-4.05, 6.08, 12.27], [-2.03, 4.05, 13.81], [-4.05, 4.05, 15.55], [-2.03, 6.08, 15.55], [-4.05, 6.08, 17.29], [-2.03, 4.05, 18.82], [-4.05, 4.05, 20.03], [-2.01, 6.08, 20.07], [-4.05, 6.08, 21.25], [-2.04, 4.07, 22.9], [-2.06, 6.16, 24.01], [-4.05, 8.1, 6.98], [-4.06, 10.12, 8.18], [-2.03, 8.1, 9.83], [-4.05, 8.1, 11.02], [-2.03, 10.13, 11.04], [-4.05, 10.13, 12.27], [-2.03, 8.1, 13.81], [-4.05, 8.1, 15.55], [-2.03, 10.13, 15.55], [-4.05, 10.13, 17.29], [-2.03, 8.1, 18.82], [-4.05, 8.1, 20.01], [-2.02, 10.13, 20.03], [-4.05, 10.13, 21.23], [-2.05, 8.22, 22.88], [-2.58, 10.19, 24.2], [-4.05, 12.15, 6.98], [-0.01, 2.02, 8.18], [-6.08, 4.05, 9.83], [4.05, 8.1, 11.02], [-6.08, 6.08, 11.04], [-0.0, 2.03, 12.27], [-6.08, 4.05, 13.81], [0.0, 0.0, 15.55], [-6.08, 6.08, 15.55], [-0.0, 2.03, 17.29], [-6.08, 4.05, 18.82], [0.0, 0.01, 20.02], [-6.08, 6.08, 20.05], [0.0, 2.02, 21.28], [-6.09, 4.01, 22.84], [-5.88, 6.06, 24.02], [0.0, 4.05, 6.98], [-0.01, 6.07, 8.18], [2.02, 4.05, 9.83], [-0.0, 4.05, 11.02], [2.03, 6.08, 11.04], [-0.0, 6.08, 12.27], [2.03, 4.05, 13.81], [-0.0, 4.05, 15.55], [2.03, 6.08, 15.55], [-0.0, 6.08, 17.29], [2.03, 4.05, 18.82], [0.0, 4.05, 20.04], [2.02, 6.08, 20.04], [0.02, 6.08, 21.28], [-6.06, 8.11, 22.84], [2.52, 6.03, 24.15], [0.0, 8.1, 6.98], [-0.01, 10.12, 8.18], [2.02, 8.1, 9.83], [-0.0, 8.1, 11.02], [-2.03, 2.03, 11.04], [-4.05, 2.03, 12.27], [2.03, 8.1, 13.81], [-0.0, 8.1, 15.55], [-2.03, 2.03, 15.55], [-4.05, 2.03, 17.29], [2.03, 8.1, 18.82], [0.0, 8.1, 20.05], [-2.03, 2.03, 20.07], [-0.02, 10.14, 21.28], [2.05, 8.02, 22.89], [-2.09, 1.99, 24.02], [-2.87, 10.46, 43.42], [-2.41, 9.1, 43.42], [-2.43, 9.1, 40.07], [-2.88, 10.46, 40.07], [-2.88, 10.45, 36.69], [-2.42, 9.09, 36.69], [-2.43, 9.09, 33.44], [-2.88, 10.45, 33.44], [-2.9, 10.43, 30.07], [-2.44, 9.07, 30.07], [-2.48, 9.09, 26.72], [-2.93, 10.46, 26.7], [-6.38, 4.78, 43.42], [-5.92, 3.42, 43.42], [-5.94, 3.43, 40.07], [-6.39, 4.79, 40.07], [-6.39, 4.78, 36.69], [-5.94, 3.42, 36.69], [-5.94, 3.42, 33.44], [-6.39, 4.78, 33.44], [-6.41, 4.75, 30.08], [-5.96, 3.39, 30.07], [-5.98, 3.43, 26.73], [-6.45, 4.79, 26.78], [-5.84, 7.22, 43.42], [-5.38, 5.85, 43.42], [-5.4, 5.86, 40.07], [-5.85, 7.22, 40.07], [-5.85, 7.21, 36.69], [-5.4, 5.85, 36.69], [-5.4, 5.85, 33.44], [-5.85, 7.21, 33.44], [-5.87, 7.19, 30.08], [-5.42, 5.82, 30.07], [-5.45, 5.85, 26.77], [-5.9, 7.22, 26.75], [-0.97, 8.84, 43.42], [-0.52, 7.48, 43.42], [-0.54, 7.48, 40.07], [-0.99, 8.84, 40.07], [-0.99, 8.83, 36.69], [-0.53, 7.47, 36.69], [-0.54, 7.47, 33.44], [-0.99, 8.83, 33.44], [-1.01, 8.81, 30.08], [-0.55, 7.45, 30.07], [-0.59, 7.48, 26.72], [-1.04, 8.84, 26.75], [-4.49, 3.16, 43.42], [0.02, 9.91, 43.42], [0.0, 9.91, 40.07], [-4.5, 3.17, 40.07], [-4.5, 3.16, 36.69], [0.01, 9.9, 36.69], [0.0, 9.9, 33.44], [-4.5, 3.16, 33.44], [-4.52, 3.14, 30.08], [-0.01, 9.88, 30.07], [-0.05, 9.91, 26.74], [-4.55, 3.16, 26.76], [-3.95, 5.6, 43.42], [-3.49, 4.23, 43.42], [-3.51, 4.24, 40.07], [-3.96, 5.6, 40.07], [-3.96, 5.59, 36.69], [-3.51, 4.23, 36.69], [-3.51, 4.23, 33.44], [-3.96, 5.59, 33.44], [-3.98, 5.56, 30.08], [-3.53, 4.2, 30.08], [-3.56, 4.23, 26.77], [-4.01, 5.59, 26.77], [-3.41, 8.03, 43.42], [-2.95, 6.67, 43.42], [-2.97, 6.67, 40.07], [-3.42, 8.03, 40.07], [-3.42, 8.02, 36.69], [-2.97, 6.66, 36.69], [-2.97, 6.66, 33.44], [-3.42, 8.02, 33.44], [-3.44, 8.0, 30.07], [-2.99, 6.64, 30.07], [-3.03, 6.67, 26.74], [-3.48, 8.03, 26.76], [0.92, 7.22, 43.42], [1.37, 5.85, 43.42], [1.35, 5.86, 40.07], [0.9, 7.22, 40.07], [0.9, 7.21, 36.69], [1.36, 5.85, 36.69], [1.35, 5.85, 33.44], [0.9, 7.21, 33.44], [0.88, 7.19, 30.08], [1.33, 5.83, 30.07], [1.29, 5.85, 26.73], [0.85, 7.21, 26.75], [-2.6, 1.54, 43.42], [1.91, 8.29, 43.42], [1.89, 8.29, 40.07], [-2.61, 1.55, 40.07], [-2.61, 1.54, 36.69], [1.9, 8.28, 36.69], [1.89, 8.28, 33.44], [-2.61, 1.54, 33.44], [-2.63, 1.51, 30.08], [1.88, 8.26, 30.07], [1.84, 8.28, 26.74], [-2.66, 1.54, 26.73], [-2.05, 3.97, 43.42], [-1.6, 2.61, 43.42], [-1.62, 2.62, 40.07], [-2.07, 3.98, 40.07], [-2.07, 3.97, 36.69], [-1.61, 2.61, 36.69], [-1.62, 2.61, 33.44], [-2.07, 3.97, 33.44], [-2.09, 3.95, 30.08], [-1.64, 2.59, 30.07], [-1.67, 2.62, 26.76], [-2.13, 3.97, 26.79], [-1.51, 6.41, 43.42], [-1.06, 5.04, 43.42], [-1.08, 5.05, 40.07], [-1.53, 6.41, 40.07], [-1.53, 6.4, 36.69], [-1.07, 5.04, 36.69], [-1.08, 5.04, 33.44], [-1.53, 6.4, 33.44], [-1.55, 6.38, 30.08], [-1.09, 5.02, 30.08], [-1.13, 5.04, 26.74], [-1.59, 6.4, 26.69], [3.35, 8.03, 43.42], [-4.3, 10.72, 43.42], [-4.32, 10.72, 40.07], [3.33, 8.03, 40.07], [3.33, 8.02, 36.69], [-4.32, 10.71, 36.69], [-4.32, 10.71, 33.44], [3.33, 8.02, 33.44], [3.32, 8.0, 30.08], [-4.33, 10.69, 30.07], [-4.37, 10.73, 26.72], [3.28, 8.03, 26.78], [-0.16, 2.35, 43.42], [0.29, 0.99, 43.42], [0.27, 0.99, 40.07], [-0.18, 2.36, 40.07], [-0.18, 2.35, 36.69], [0.28, 0.99, 36.69], [0.27, 0.99, 33.44], [-0.18, 2.35, 33.44], [-0.2, 2.32, 30.08], [0.26, 0.96, 30.08], [0.22, 0.99, 26.77], [-0.23, 2.35, 26.77], [0.38, 4.78, 43.42], [0.83, 3.42, 43.42], [0.81, 3.43, 40.07], [0.36, 4.79, 40.07], [0.36, 4.78, 36.69], [0.82, 3.42, 36.69], [0.81, 3.42, 33.44], [0.36, 4.78, 33.44], [0.34, 4.76, 30.08], [0.8, 3.39, 30.08], [0.76, 3.43, 26.75], [0.3, 4.78, 26.75], [-5.3, 9.65, 43.42], [-4.84, 8.29, 43.42], [-4.86, 8.29, 40.07], [2.79, 5.6, 40.07], [-5.31, 9.64, 36.69], [-4.86, 8.28, 36.69], [-4.86, 8.28, 33.44], [2.79, 5.59, 33.44], [2.77, 5.57, 30.08], [-4.88, 8.26, 30.07], [-4.91, 8.28, 26.73], [2.74, 5.6, 26.7]], "relaxed_positions_A": [[-4.05, 4.05, 6.98], [-4.06, 6.07, 8.18], [-2.03, 4.05, 9.83], [-4.05, 4.05, 11.02], [-2.03, 6.08, 11.04], [-4.05, 6.08, 12.27], [-2.03, 4.05, 13.81], [-4.05, 4.05, 15.55], [-2.03, 6.08, 15.55], [-4.05, 6.08, 17.29], [-2.03, 4.05, 18.82], [-4.05, 4.05, 20.05], [-2.02, 6.08, 20.08], [-4.05, 6.08, 21.28], [-2.01, 4.06, 22.99], [-1.98, 6.14, 24.13], [-4.05, 8.1, 6.98], [-4.06, 10.12, 8.18], [-2.03, 8.1, 9.83], [-4.05, 8.1, 11.02], [-2.03, 10.13, 11.04], [-4.05, 10.13, 12.27], [-2.03, 8.1, 13.81], [-4.05, 8.1, 15.55], [-2.03, 10.13, 15.55], [-4.05, 10.13, 17.29], [-2.03, 8.1, 18.82], [-4.05, 8.1, 20.02], [-2.02, 10.13, 20.05], [-4.05, 10.13, 21.25], [-2.07, 8.19, 22.93], [-2.5, 10.16, 24.24], [-4.05, 12.15, 6.98], [-0.01, 2.02, 8.18], [-6.08, 4.05, 9.83], [4.05, 8.1, 11.02], [-6.08, 6.08, 11.04], [0.0, 2.03, 12.27], [-6.08, 4.05, 13.81], [0.0, 0.0, 15.55], [-6.08, 6.08, 15.55], [0.0, 2.03, 17.29], [-6.08, 4.05, 18.82], [-0.0, 0.0, 20.03], [-6.08, 6.08, 20.06], [0.0, 2.02, 21.28], [-6.08, 4.01, 22.9], [-6.05, 6.07, 24.07], [0.0, 4.05, 6.98], [-0.01, 6.07, 8.18], [2.02, 4.05, 9.83], [-0.0, 4.05, 11.02], [2.03, 6.08, 11.04], [0.0, 6.08, 12.27], [2.03, 4.05, 13.81], [0.0, 4.05, 15.55], [2.03, 6.08, 15.55], [0.0, 6.08, 17.29], [2.03, 4.05, 18.82], [-0.0, 4.05, 20.05], [2.02, 6.08, 20.05], [0.01, 6.07, 21.3], [-6.08, 8.11, 22.85], [2.47, 5.99, 24.22], [0.0, 8.1, 6.98], [-0.01, 10.12, 8.18], [2.02, 8.1, 9.83], [-0.0, 8.1, 11.02], [-2.03, 2.03, 11.04], [-4.05, 2.03, 12.27], [2.03, 8.1, 13.81], [0.0, 8.1, 15.55], [-2.03, 2.03, 15.55], [-4.05, 2.03, 17.29], [2.03, 8.1, 18.82], [0.0, 8.1, 20.06], [-2.03, 2.03, 20.08], [-0.01, 10.13, 21.3], [2.06, 8.0, 22.94], [-2.02, 1.96, 24.1], [-2.91, 10.49, 43.29], [-2.45, 9.13, 43.29], [-2.47, 9.13, 39.94], [-2.92, 10.49, 39.94], [-2.92, 10.48, 36.56], [-2.47, 9.12, 36.56], [-2.47, 9.12, 33.31], [-2.92, 10.48, 33.31], [-2.9, 10.42, 30.06], [-2.45, 9.06, 30.06], [-2.48, 9.1, 26.77], [-2.94, 10.47, 26.76], [-6.42, 4.81, 43.29], [-5.97, 3.45, 43.29], [-5.98, 3.46, 39.94], [-6.44, 4.82, 39.94], [-6.43, 4.81, 36.56], [-5.98, 3.45, 36.56], [-5.98, 3.45, 33.31], [-6.44, 4.81, 33.31], [-6.42, 4.75, 30.06], [-5.96, 3.39, 30.06], [-5.99, 3.44, 26.79], [-6.45, 4.8, 26.84], [-5.88, 7.25, 43.29], [-5.43, 5.88, 43.29], [-5.44, 5.89, 39.94], [-5.9, 7.25, 39.94], [-5.89, 7.24, 36.56], [-5.44, 5.88, 36.56], [-5.44, 5.88, 33.31], [-5.9, 7.24, 33.31], [-5.88, 7.18, 30.06], [-5.42, 5.82, 30.06], [-5.46, 5.86, 26.81], [-5.91, 7.23, 26.81], [-1.02, 8.87, 43.29], [-0.56, 7.5, 43.29], [-0.58, 7.51, 39.94], [-1.03, 8.87, 39.94], [-1.03, 8.86, 36.56], [-0.58, 7.5, 36.56], [-0.58, 7.5, 33.31], [-1.03, 8.86, 33.31], [-1.01, 8.8, 30.06], [-0.56, 7.44, 30.06], [-0.59, 7.49, 26.78], [-1.05, 8.85, 26.8], [-4.53, 3.19, 43.29], [-0.02, 9.94, 43.29], [-0.04, 9.94, 39.94], [-4.54, 3.2, 39.94], [-4.54, 3.19, 36.56], [-0.04, 9.93, 36.56], [-0.04, 9.93, 33.31], [-4.55, 3.19, 33.31], [-4.52, 3.13, 30.06], [-0.02, 9.87, 30.06], [-0.06, 9.92, 26.8], [-4.56, 3.18, 26.81], [-3.99, 5.62, 43.29], [-3.53, 4.26, 43.29], [-3.55, 4.27, 39.94], [-4.0, 5.63, 39.94], [-4.0, 5.62, 36.56], [-3.55, 4.26, 36.56], [-3.55, 4.26, 33.31], [-4.01, 5.62, 33.31], [-3.98, 5.56, 30.06], [-3.53, 4.2, 30.07], [-3.56, 4.24, 26.81], [-4.02, 5.6, 26.81], [-3.45, 8.06, 43.29], [-2.99, 6.69, 43.29], [-3.01, 6.7, 39.94], [-3.46, 8.06, 39.94], [-3.46, 8.05, 36.56], [-3.01, 6.69, 36.56], [-3.01, 6.69, 33.31], [-3.46, 8.05, 33.31], [-3.44, 7.99, 30.06], [-2.99, 6.63, 30.06], [-3.03, 6.68, 26.79], [-3.48, 8.04, 26.8], [0.87, 7.25, 43.29], [1.33, 5.88, 43.29], [1.31, 5.89, 39.94], [0.86, 7.25, 39.94], [0.86, 7.24, 36.56], [1.32, 5.88, 36.56], [1.31, 5.88, 33.31], [0.86, 7.24, 33.31], [0.88, 7.18, 30.06], [1.33, 5.82, 30.06], [1.29, 5.87, 26.78], [0.84, 7.23, 26.8], [-2.64, 1.57, 43.29], [1.87, 8.32, 43.29], [1.85, 8.32, 39.94], [-2.65, 1.57, 39.94], [-2.65, 1.57, 36.56], [1.86, 8.31, 36.56], [1.85, 8.31, 33.31], [-2.65, 1.57, 33.31], [-2.63, 1.51, 30.06], [1.87, 8.25, 30.06], [1.84, 8.29, 26.8], [-2.67, 1.55, 26.79], [-2.1, 4.0, 43.29], [-1.64, 2.64, 43.29], [-1.66, 2.64, 39.94], [-2.11, 4.01, 39.94], [-2.11, 4.0, 36.56], [-1.66, 2.64, 36.56], [-1.66, 2.64, 33.31], [-2.11, 4.0, 33.31], [-2.09, 3.94, 30.06], [-1.64, 2.58, 30.06], [-1.67, 2.63, 26.8], [-2.13, 3.98, 26.85], [-1.56, 6.43, 43.29], [-1.1, 5.07, 43.29], [-1.12, 5.08, 39.94], [-1.57, 6.44, 39.94], [-1.57, 6.43, 36.56], [-1.12, 5.07, 36.56], [-1.12, 5.07, 33.31], [-1.57, 6.43, 33.31], [-1.55, 6.37, 30.06], [-1.1, 5.01, 30.06], [-1.14, 5.05, 26.79], [-1.59, 6.42, 26.76], [3.31, 8.06, 43.29], [-4.34, 10.75, 43.29], [-4.36, 10.75, 39.94], [3.29, 8.06, 39.94], [3.29, 8.05, 36.56], [-4.36, 10.74, 36.56], [-4.36, 10.74, 33.31], [3.29, 8.05, 33.31], [3.31, 7.99, 30.06], [-4.34, 10.68, 30.06], [-4.38, 10.74, 26.78], [3.27, 8.04, 26.83], [-0.21, 2.38, 43.29], [0.25, 1.02, 43.29], [0.23, 1.02, 39.94], [-0.22, 2.38, 39.94], [-0.22, 2.38, 36.56], [0.23, 1.02, 36.56], [0.23, 1.02, 33.31], [-0.22, 2.38, 33.31], [-0.2, 2.32, 30.06], [0.25, 0.96, 30.06], [0.22, 1.0, 26.82], [-0.24, 2.36, 26.81], [0.33, 4.81, 43.29], [0.79, 3.45, 43.29], [0.77, 3.46, 39.94], [0.32, 4.82, 39.94], [0.32, 4.81, 36.56], [0.77, 3.45, 36.56], [0.77, 3.45, 33.31], [0.32, 4.81, 33.31], [0.34, 4.75, 30.06], [0.79, 3.39, 30.06], [0.75, 3.44, 26.8], [0.3, 4.79, 26.8], [-5.34, 9.68, 43.29], [-4.88, 8.32, 43.29], [-4.9, 8.32, 39.94], [2.75, 5.63, 39.94], [-5.35, 9.67, 36.56], [-4.9, 8.31, 36.56], [-4.9, 8.31, 33.31], [2.75, 5.62, 33.31], [2.77, 5.56, 30.06], [-4.88, 8.25, 30.06], [-4.92, 8.29, 26.79], [2.73, 5.61, 26.76]], "largest_force_eV_per_A": 0.058}, "notes_on_the_results": {"warnings": ["AgLaOS's bare levels, and so the dipole, are those of its partly filled plane, and may be far from a real surface's. So may the line-up, where the crystals hardly bond.", "Alone, the slab of AgLaOS has rearranged, moving an atom of Ag by 2.9 Å. Its bare levels are that slab's, and the work is measured against it.", "The comparison with measurements had each search's own bare slabs and joined cell, so it doesn't test a work that is found this way."]}, "run_times": ["structure search with the learned potential PET-MAD and D3 (260 atoms): 1,135 s on 16 vCPUs (AMD EPYC).", "r²SCAN+rVV10 potentials and edges of a bulk crystal in our DFT code, 2 runs (4 to 8 atoms): 3 to 13 s each on 16 vCPUs (AMD EPYC, Intel Xeon).", "HSE06 band edges of a bulk crystal in our DFT code, 2 runs (4 to 8 atoms): 4 to 17 s each on 16 vCPUs (AMD EPYC, Intel Xeon).", "r²SCAN+rVV10 relaxation of a slab in our DFT code, 3 runs (80 to 260 atoms): 72 to 347 s each on 16 vCPUs (AMD EPYC, Intel Xeon).", "r²SCAN+rVV10 single point of a slab in our DFT code (260 atoms): 229 s on 60 vCPUs (Intel Xeon).", "r²SCAN+rVV10 single point of a slab in our DFT code, 2 runs (80 to 180 atoms): 170 to 378 s each on 16 vCPUs (Intel Xeon).", "r²SCAN+rVV10 single point of the table's slab in our DFT code (80 atoms): 148 s on 16 vCPUs (Intel Xeon).", "r²SCAN+rVV10 single point of a slab in our DFT code, 2 runs (260 atoms): 213 to 294 s each on 32 vCPUs (AMD EPYC).", "r²SCAN+rVV10 single point of a slab in our DFT code, 2 runs (80 to 180 atoms): 143 to 177 s each on 16 vCPUs (Intel Xeon).", "potentials and band edges of a bulk crystal in our DFT code, in r²SCAN+rVV10, 2 runs (4 to 8 atoms): 7 to 8 s each on 16 vCPUs (Intel Xeon).", "search of a film's placings with the learned potential PET-MAD and D3 (260 atoms): 225 s on 16 vCPUs (AMD EPYC).", "r²SCAN+rVV10 relaxation of a slab in our DFT code (260 atoms): 834 s on 16 vCPUs (Intel Xeon).", "HSE06 band edges of AgLaOS, at listed points and over the zone, in our DFT code (8 atoms): 15 s on 16 vCPUs (Intel Xeon).", "HSE06 band edges of BN, at listed points and over the zone, in our DFT code (4 atoms): 6 s on 16 vCPUs (AMD EPYC)."]}